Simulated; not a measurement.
{"reaction": "Si(CH3)4 + H → Si(CH2)(CH3)3 + H2", "what": "Abstraction in the gas: H takes H from C.", "about": "One reaction of two uncharged molecules in the gas. The first is a precursor for atomic layer or chemical vapour deposition, a fragment of one or the product of its earlier exchanges, and the other a co-reactant, etchant, by-product or radical that it may meet. Such reactions run where doses overlap, and are only analogues of those on a surface. The reaction was listed by rule, so the same pair may react faster in another way, and its molecules may never have been made. Each is taken as a monomer, though some, such as BH3 and many of Al's, dimerise. Formulas show which atoms are joined, and no multiple bonds.", "method": {"program": "PySCF 2.15.1, in Gaussian basis sets with density fitting. Elements beyond Kr have scalar-relativistic core potentials, and lighter ones no relativity.", "search": "The learned potential OrbMol-v2 searched each molecule's shapes, conformers and spins. It sought the path from random guesses with the bonds half made, and by drawing the free molecules together, and followed each saddle down on both sides. Isomers of one complex are taken to interconvert freely.", "structures": "The lowest few forms of each molecule and the lowest path's saddles were relaxed in ωB97X-D3(BJ), in def2-TZVP with def2-SVP on C and H. So were that path's intermediates, and the reactants' complex and the deepest one where the potential binds them by over 34 kJ/mol, in one whole spin. That functional also gave the harmonic vibrations (by finite differences), the dipoles, the Mayer bond orders and the Hirshfeld charges, whose free atoms are spherical, spin-restricted Hartree–Fock ones.", "energies": "Single points on those structures in def2-TZVPD, with no counterpoise correction. ωB97M-V is the main method, and each molecule has the spin that is lowest in it. Open shells are unrestricted, and so is a singlet saddle, pair's complex or molecule with a partly filled d shell, where ωB97X-D3(BJ) finds that lower. Those states were tested for stability only in that functional, from which the others start. The d⁰ molecules of Cr, Ru and Os were tested too, unless a doubt says otherwise, but are taken as open shells only where all four functionals prefer that by 8 kJ/mol or more, since exact exchange favours it. Other singlet molecules are restricted and untested. r²SCAN has no exact exchange, and usually puts barriers too low. Spin–orbit coupling is left out, but for the levels of free O, OH and halogen atoms, which are from separate first-order PBE0 runs in our DFT code.", "CCSD(T)": "On restricted Hartree–Fock orbitals with a frozen core, in def2-TZVPP, plus MP2's change on going to def2-QZVPP. It isn't extrapolated to a complete basis. Transition metals' outer s and p shells, and the d shells of Ga to Br and In to I, are correlated in these valence bases with no counterpoise correction, which overbinds their saddles and complexes (by up to 26 kJ/mol, or 39%, in a few tests in MP2).", "thermal_terms": "Ideal gases at 1 bar, of rigid rotors with unscaled harmonic vibrations, each in one conformer. The entropy of modes under about 100 cm⁻¹ is damped by Grimme's formula. All the methods share these terms.", "rates": "Transition-state theory from the free reactants over each saddle, with Eckart's tunnelling. That is in series with their meeting, as hard spheres 5 Å across, and with the products' parting, by detailed balance with such a meeting (or for a single product, with its falling apart at kT/h). They're forward rates, in the limit of high pressure, with any complex in a steady state. An error of 10 kJ/mol changes one eightfold at 300 °C. The shared entropies' error can be tenfold too, and isn't in the spread."}, "known_errors": ["Against measurements on small molecules, ωB97M-V missed three of our five marks. Its reaction enthalpies are off by 7 kJ/mol on average (8%) in 27 cases with no transition metal, which passed, and by 20 (24%) in 14 with one, which missed. Its 16 rates of abstraction are off threefold on average, which passed. Its 12 other rates are off twentyfold, and their changes between like cases by 106%, which missed. The worst are its only two of transition metals: Ti(NMe2)4 with NH3 is ten million times too slow, for no known reason, and Fe(CO)4 with H2, which changes spin, 20,000 times too fast. Its 20 activation energies are off by 7 kJ/mol (42%), which missed. In that order CCSD(T), which lacks that Ti case, is off by 6%, 16%, elevenfold, eightfold and 21%. Four more cases have no calculated rate. Nearly all the rates are of silanes and germanes, and none is of Mo, W, Ru, Rh or Ir, nor of an exchange between centres, a silylation, an addition to an oxo or a transfer of O.", "In 47 random cases with a rate, most of them small, a separate search from other random starts gave one over ten times higher in 1 (2%), by 300,000 times, and over ten times lower in 2.", "DFT refines only the potential's lowest saddle for a stage, unless that fails. "], "molecules": {"Si(CH3)4": {"spin": "singlet", "reacting_bonds": ["C–H 1.10 Å, order 0.93"], "charges_e": ["C -0.24"], "dipole_D": 0.0, "symmetry_number": 12}, "H": {"spin": "doublet", "dipole_D": 0.0, "symmetry_number": 1}, "Si(CH2)(CH3)3": {"spin": "doublet", "dipole_D": 0.05, "symmetry_number": 1}, "H2": {"spin": "singlet", "reacting_bonds": ["H–H 0.76 Å, order 1.00"], "dipole_D": 0.0, "symmetry_number": 2}}, "reaction_enthalpy_at_298_K_kJ_mol": {"ωB97M-V": -6.3, "PW6B95-D3(BJ)": -9.1, "PBE0-D3(BJ)": -3.6, "r²SCAN-D4": -23.0, "CCSD(T)": -12.3, "range": "19.4 kJ/mol, 179% of their mean size", "signs": "agree"}, "of_which_zero_point_kJ_mol": -9.9, "reaction_entropy_at_298_K_J_mol_K": 48.9, "ωB97M-V_reaction_free_energy_at_1_bar_kJ_mol": {"100 °C": -24.3, "200 °C": -29.0, "300 °C": -33.7, "400 °C": -38.4}, "paths": [{"whole_spin": "doublet", "tries": 240, "path": "The lowest found. A lower one may exist.", "stages": [{"saddle_between": "the reactants' complex and the products' complex, by descents on the potential, whose saddle is like this one", "imaginary_mode_cm-1": "1423i", "enthalpy_over_the_free_reactants_at_298_K_kJ_mol": {"ωB97M-V": 36.7, "PW6B95-D3(BJ)": 28.1, "PBE0-D3(BJ)": 24.4, "r²SCAN-D4": 8.0, "CCSD(T)": 37.0, "range": "29.0 kJ/mol, 108% of their mean size", "signs": "agree"}, "of_which_zero_point_kJ_mol": -5.9, "entropy_at_298_K_J_mol_K": -74.6, "parting": ["C–H 1.38 Å, order 0.44"], "forming": ["H–H 0.94 Å, order 0.52"], "charge_on_the_first_reactants_atoms_e": 0.03, "spin_on_them": 0.6, "structure_Å": "C 0.00 0.00 0.00; H -0.64 0.79 0.43; H -0.32 -0.96 0.43; H -0.18 -0.03 -1.09; Si 1.81 0.33 0.37; C 2.28 1.96 -0.40; H 1.64 2.83 -0.20; H 3.35 2.24 -0.40; H 2.06 1.76 -1.75; C 2.87 -1.02 -0.38; H 2.73 -1.07 -1.48; H 2.61 -2.01 0.04; H 3.94 -0.84 -0.19; C 2.08 0.39 2.22; H 3.13 0.59 2.46; H 1.47 1.18 2.69; H 1.80 -0.57 2.69; H 1.92 1.66 -2.67"}]}], "rates": {"°C": [100, 200, 300, 400], "log10_rate_constant_cm3_per_molecule_and_s": {"ωB97M-V": [-14.8, -13.8, -13.1, -12.6], "PW6B95-D3(BJ)": [-13.7, -12.9, -12.3, -11.9], "PBE0-D3(BJ)": [-13.1, -12.5, -12.0, -11.6], "r²SCAN-D4": [-11.0, -10.7, -10.6, -10.4], "CCSD(T)": [-14.9, -13.9, -13.2, -12.6], "range": [3.9, 3.2, 2.6, 2.2]}, "ωB97M-V_log10_chance_per_collision": [-6.2, -5.2, -4.6, -4.1], "ωB97M-V_limited_at_300_°C_by": "a saddle", "ωB97M-V_tunnelling_factor_at_the_highest_saddle": [4.2, 2.4, 1.8, 1.5]}, "run_times": ["search over shapes, conformers and spins, with the learned potential OrbMol-v2, 3 runs (2 to 17 atoms): 12 to 30 s each on 4 vCPUs (AMD EPYC, Intel Xeon).", "ωB97X-D3(BJ) relaxations and vibrations, and single points in four functionals, in PySCF (17 atoms): 282 s on 8 vCPUs (AMD EPYC).", "ωB97X-D3(BJ) relaxations and vibrations, and single points in four functionals, in PySCF, 3 runs (1 to 16 atoms): 3 to 854 s each on 4 vCPUs (AMD EPYC).", "search for a reaction's path, with the learned potential OrbMol-v2, 2 runs (18 atoms): 302 to 700 s each on 16 vCPUs (AMD EPYC).", "ωB97X-D3(BJ) saddle search and vibrations, and single points in four functionals, in PySCF (18 atoms): 934 s on 8 vCPUs (AMD EPYC).", "CCSD(T) in a triple-zeta basis, and MP2 in that and a quadruple-zeta one, in PySCF, 3 runs (16 to 18 atoms): 1,135 to 7,210 s each on 16 vCPUs (AMD EPYC).", "CCSD(T) in a triple-zeta basis, and MP2 in that and a quadruple-zeta one, in PySCF, 2 runs (1 to 2 atoms): 2 to 4 s each on 4 vCPUs (AMD EPYC)."]}